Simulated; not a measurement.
{"reaction": "IrH(CO)4 + SiH2Cl2 → IrCl(CO)4 + SiH3Cl", "what": "Exchange of ligands in the gas: H on Ir changes places with Cl on the Si of SiH2Cl2.", "about": "One reaction of two uncharged molecules in the gas. The first is a precursor for atomic layer or chemical vapour deposition, a fragment of one or the product of its earlier exchanges, and the other a co-reactant, etchant, by-product or radical that it may meet. Such reactions run where doses overlap, and are only analogues of those on a surface. The reaction was listed by rule, so the same pair may react faster in another way, and its molecules may never have been made. Each is taken as a monomer, though some, such as BH3 and many of Al's, dimerise. Formulas show which atoms are joined, and no multiple bonds.", "method": {"program": "PySCF 2.15.1, in Gaussian basis sets with density fitting. Elements beyond Kr have scalar-relativistic core potentials, and lighter ones no relativity.", "search": "The learned potential OrbMol-v2 searched each molecule's shapes, conformers and spins. It sought the path from random guesses with the bonds half made, and by drawing the free molecules together, and followed each saddle down on both sides. Isomers of one complex are taken to interconvert freely.", "structures": "The lowest few forms of each molecule and the lowest path's saddles were relaxed in ωB97X-D3(BJ), in def2-TZVP with def2-SVP on C and H. So were that path's intermediates, and the reactants' complex and the deepest one where the potential binds them by over 34 kJ/mol, in one whole spin. That functional also gave the harmonic vibrations (by finite differences), the dipoles, the Mayer bond orders and the Hirshfeld charges, whose free atoms are spherical, spin-restricted Hartree–Fock ones.", "energies": "Single points on those structures in def2-TZVPD, with no counterpoise correction. ωB97M-V is the main method, and each molecule has the spin that is lowest in it. Open shells are unrestricted, and so is a singlet saddle, pair's complex or molecule with a partly filled d shell, where ωB97X-D3(BJ) finds that lower. Those states were tested for stability only in that functional, from which the others start. The d⁰ molecules of Cr, Ru and Os were tested too, unless a doubt says otherwise, but are taken as open shells only where all four functionals prefer that by 8 kJ/mol or more, since exact exchange favours it. Other singlet molecules are restricted and untested. r²SCAN has no exact exchange, and usually puts barriers too low. Spin–orbit coupling is left out, but for the levels of free O, OH and halogen atoms, which are from separate first-order PBE0 runs in our DFT code.", "CCSD(T)": "On restricted Hartree–Fock orbitals with a frozen core, in def2-TZVPP, plus MP2's change on going to def2-QZVPP. It isn't extrapolated to a complete basis. Transition metals' outer s and p shells, and the d shells of Ga to Br and In to I, are correlated in these valence bases with no counterpoise correction, which overbinds their saddles and complexes (by up to 26 kJ/mol, or 39%, in a few tests in MP2).", "thermal_terms": "Ideal gases at 1 bar, of rigid rotors with unscaled harmonic vibrations, each in one conformer. The entropy of modes under about 100 cm⁻¹ is damped by Grimme's formula. All the methods share these terms.", "rates": "Transition-state theory from the free reactants over each saddle, with Eckart's tunnelling. That is in series with their meeting, as hard spheres 5 Å across, and with the products' parting, by detailed balance with such a meeting (or for a single product, with its falling apart at kT/h). They're forward rates, in the limit of high pressure, with any complex in a steady state. An error of 10 kJ/mol changes one eightfold at 300 °C. The shared entropies' error can be tenfold too, and isn't in the spread."}, "known_errors": ["Against measurements on small molecules, ωB97M-V missed three of our five marks. Its reaction enthalpies are off by 7 kJ/mol on average (8%) in 27 cases with no transition metal, which passed, and by 20 (24%) in 14 with one, which missed. Its 16 rates of abstraction are off threefold on average, which passed. Its 12 other rates are off twentyfold, and their changes between like cases by 106%, which missed. The worst are its only two of transition metals: Ti(NMe2)4 with NH3 is ten million times too slow, for no known reason, and Fe(CO)4 with H2, which changes spin, 20,000 times too fast. Its 20 activation energies are off by 7 kJ/mol (42%), which missed. In that order CCSD(T), which lacks that Ti case, is off by 6%, 16%, elevenfold, eightfold and 21%. Four more cases have no calculated rate. Nearly all the rates are of silanes and germanes, and none is of Mo, W, Ru, Rh or Ir, nor of an exchange between centres, a silylation, an addition to an oxo or a transfer of O.", "In 47 random cases with a rate, most of them small, a separate search from other random starts gave one over ten times higher in 1 (2%), by 300,000 times, and over ten times lower in 2.", "DFT refines only the potential's lowest saddle for a stage, unless that fails. "], "molecules": {"IrH(CO)4": {"spin": "singlet", "reacting_bonds": ["Ir–H 1.62 Å, order 0.76"], "charges_e": ["Ir -0.02"], "dipole_D": 0.79, "symmetry_number": 3}, "SiH2Cl2": {"spin": "singlet", "reacting_bonds": ["Si–Cl 2.04 Å, order 1.18"], "charges_e": ["Si +0.35"], "dipole_D": 1.23, "symmetry_number": 2}, "IrCl(CO)4": {"spin": "singlet", "reacting_bonds": ["Ir–Cl 2.38 Å, order 0.70"], "charges_e": ["Ir +0.06"], "dipole_D": 3.77, "symmetry_number": 3}, "SiH3Cl": {"spin": "singlet", "reacting_bonds": ["Si–H 1.48 Å, order 0.95"], "charges_e": ["Si +0.34"], "dipole_D": 1.34, "symmetry_number": 3}}, "reaction_enthalpy_at_298_K_kJ_mol": {"ωB97M-V": 99.1, "PW6B95-D3(BJ)": 96.3, "PBE0-D3(BJ)": 102.4, "r²SCAN-D4": 103.1, "CCSD(T)": 97.6, "range": "6.8 kJ/mol, 7% of their mean size", "signs": "agree"}, "of_which_zero_point_kJ_mol": -3.4, "reaction_entropy_at_298_K_J_mol_K": -2.5, "ωB97M-V_reaction_free_energy_at_1_bar_kJ_mol": {"100 °C": 100.3, "200 °C": 100.9, "300 °C": 101.4, "400 °C": 102.0}, "paths": [{"whole_spin": "singlet", "tries": 128, "path": "The lowest found. A lower one may exist.", "stages": [{"saddle_between": "the reactants' complex and the products' complex, by descents in DFT", "imaginary_mode_cm-1": "144i", "enthalpy_over_the_free_reactants_at_298_K_kJ_mol": {"ωB97M-V": 170.5, "PW6B95-D3(BJ)": 157.5, "PBE0-D3(BJ)": 171.9, "r²SCAN-D4": 178.6, "range": "21.1 kJ/mol, 12% of their mean size", "signs": "agree"}, "of_which_zero_point_kJ_mol": 1.0, "entropy_at_298_K_J_mol_K": -154.9, "parting": ["Ir–H 2.30 Å, order 0.07", "Si–Cl 2.56 Å, order 0.45"], "forming": ["Ir–Cl 3.06 Å, order 0.20", "Si–H 1.49 Å, order 0.85"], "charge_on_the_first_reactants_atoms_e": 0.55, "structure_Å": "Ir 0.00 0.00 0.00; C -1.04 -1.33 -1.04; O -1.58 -2.11 -1.66; C -0.74 1.42 -1.17; O -1.10 2.22 -1.88; C 1.12 -1.41 0.70; O 1.83 -2.23 1.05; C 1.19 1.31 0.82; O 1.91 2.06 1.26; H -1.02 -0.27 2.04; Cl -3.03 0.25 0.29; Si -1.78 0.97 2.41; H -3.05 0.77 3.12; H -1.60 2.20 1.63; Cl -0.46 1.48 4.03"}]}], "rates": {"°C": [100, 200, 300, 400], "log10_rate_constant_cm3_per_molecule_and_s": {"ωB97M-V": [-38.5, -33.4, -30.0, -27.6], "PW6B95-D3(BJ)": [-36.7, -31.9, -28.8, -26.6], "PBE0-D3(BJ)": [-38.7, -33.5, -30.1, -27.7], "r²SCAN-D4": [-39.6, -34.3, -30.7, -28.2], "range": [2.9, 2.4, 1.9, 1.6]}, "ωB97M-V_log10_chance_per_collision": [-28.9, -23.8, -20.5, -18.2], "ωB97M-V_limited_at_300_°C_by": "a saddle", "ωB97M-V_tunnelling_factor_at_the_highest_saddle": [1.0, 1.0, 1.0, 1.0]}, "doubts": ["Some of these results are doubtful; see the notes after them."], "notes_on_the_results": {"doubts": ["On the potential the singlet saddle's descent towards the reactants stops in a strained form, about 108 kJ/mol over them. The way between the two wasn't sought, so the barrier may be higher."]}, "run_times": ["search over shapes, conformers and spins, with the learned potential OrbMol-v2, 4 runs (5 to 10 atoms): 12 to 39 s each on 4 vCPUs (AMD EPYC, Intel Xeon).", "ωB97X-D3(BJ) relaxations and vibrations, and single points in four functionals, in PySCF, 2 runs (10 atoms): 663 to 1,867 s each on 8 vCPUs (AMD EPYC, Intel Xeon).", "ωB97X-D3(BJ) relaxations and vibrations, and single points in four functionals, in PySCF, 2 runs (5 atoms): 37 to 66 s each on 4 vCPUs (AMD EPYC).", "search for a reaction's path, with the learned potential OrbMol-v2, 2 runs (15 atoms): 326 to 354 s each on 16 vCPUs (AMD EPYC, Intel Xeon).", "ωB97X-D3(BJ) saddle search and vibrations, and single points in four functionals, in PySCF (15 atoms): 3,720 s on 16 vCPUs (AMD EPYC).", "CCSD(T) in a triple-zeta basis, and MP2 in that and a quadruple-zeta one, in PySCF (10 atoms): 3,558 s on 16 vCPUs (AMD EPYC).", "CCSD(T) in a triple-zeta basis, and MP2 in that and a quadruple-zeta one, in PySCF, 2 runs (5 atoms): 24 to 63 s each on 4 vCPUs (AMD EPYC).", "CCSD(T) in a triple-zeta basis, and MP2 in that and a quadruple-zeta one, in PySCF (10 atoms): 5,476 s on 32 vCPUs (Intel Xeon)."]}